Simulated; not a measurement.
{"material": "6H SiC(0001)B on P-3m1 PtS₂(0001)", "family": "junctions of semiconductors and insulators", "design": {"substrate": "PtS2", "film": "SiC 6H", "fit": 1}, "method": "One abrupt interface between two stoichiometric slabs in vacuum, at 0 K, with the film strained to the substrate. Indices are on the axes of each space group's standard setting. Each crystal was relaxed beforehand in r²SCAN+rVV10 in VASP. The learned potential PET-MAD ranked its faces and endings, and with D3 chose the arrangement, and but for magnetic metals and some other magnets set the film's thinning and inner displacements and each slab's far face, which DFT holds as they are. r²SCAN+rVV10 in our DFT code (PAW, 480 eV, dipole correction) relaxed up to 6 Å on each side of the interface, and the same atoms of each slab alone, for up to three pairs of endings. The values are those of the pair with the highest work of separation less the cost of its two cuts, which is the potential's less what the bare slabs gain in DFT. Band edges are those of the unstrained bulk crystals in HSE06, plus any spin–orbit shift from r²SCAN in VASP, lined up by the atoms' potentials in each slab's middle, and followed to the interface along any field there.", "check_against_measurements": {"summary": "The valence offsets were compared with published measurements on 103 pairs, whatever face was measured, and the conduction offsets on 40, many of them derived from measured gaps. They were 0.91 and 0.93 eV off (root mean square). Half of the valence offsets were within 0.38 eV, but 19 missed by over 1 eV, and the worst by 3.9 eV. Sorted afterwards, those with a face that is said to be made neutral by a partly filled plane, or with a warning of a field, did no better than predicting no change, and those with a gap of over 6 eV were about 1.2 eV off. The work and the dipole are unchecked. About a fifth of the library was added after this comparison: most of its magnets, ordered alloys and semimetals, every crystal of over 24 atoms, and those with Pr, Nd or a noble gas.", "properties": {"valence offset": {"bar": "missed, with a mean error in a change of 0.92 eV, against a bar of 0.35 and 1.76 for predicting no change", "least_change_taken_as_resolved": "0.95 eV"}, "conduction offset": {"bar": "missed, with a mean error in a change of 0.70 eV, against a bar of 0.35 and 1.42 for predicting no change", "least_change_taken_as_resolved": "0.95 eV"}}}, "warnings": ["Nothing tests how far the two crystals would react in time, or whether this interface could be grown. Other faces, endings or oxygen contents can give very different values."], "caution": "Some of these results are doubtful; see the notes after them.", "substrate": {"formula": "PtS2", "space_group": "P-3m1", "lattice_lengths_A": [3.556, 3.556, 5.094], "face": "(0001)", "cells_in_the_ending": 1, "outer_planes_before_relaxing": "S, Pt at 1.2 Å, S at 2.5 Å", "on_the_relaxed_bare_face": "each element's outermost atom lies at a depth of 0.0 Å for S and 1.2 Å for Pt", "hse06_gap_eV": 1.2, "r2scan_rvv10_gap_without_spin_orbit_coupling_eV": 0.73, "spin_orbit_coupling_included": true, "bare_ionisation_energy_eV": 5.98, "bare_electron_affinity_eV": 4.78}, "film": {"formula": "SiC", "space_group": "P6_3mc (6H)", "lattice_lengths_A": [3.074, 3.074, 15.086], "face": "(0001)B", "cells_in_the_ending": 4, "outer_planes_before_relaxing": "Si, C₄ at 1.9 Å, Si₄ at 2.5 Å", "on_the_relaxed_bare_face": "each element's outermost atom lies at a depth of 0.0 Å for Si and 0.9 Å for C", "note": "The lattice lengths are the unstrained crystal's, and the bare levels the strained film's.", "hse06_gap_eV": 2.91, "r2scan_rvv10_gap_without_spin_orbit_coupling_eV": 2.36, "spin_orbit_coupling_included": false, "bare_ionisation_energy_eV": 5.8, "bare_electron_affinity_eV": 2.89}, "fit": "4 cells of SiC(0001)B on 3 of PtS₂(0001), with [2-1-10] along [1-100], in 32.9 Å² and 117 atoms; the film is strained by +0.2% and +0.2% in the plane and +0.1% along its normal", "values": {"valence_offset_eV": 0.09, "conduction_offset_eV": 1.81, "work_of_separation_J_per_m2": 0.76, "shortest_distance_across_A": 2.21, "interface_dipole_eV": -0.09, "alignment": "between types I and II, as the two valence edges are nearly level"}, "standard_errors": {"valence_offset_eV": 0.12, "conduction_offset_eV": 0.12, "interface_dipole_eV": 0.12}, "definitions": {"valence_offset_eV": "The film's valence edge less the substrate's.", "conduction_offset_eV": "The film's conduction edge less the substrate's.", "work_of_separation_J_per_m2": "The energy to part the interface into two relaxed slabs, with the film still strained.", "shortest_distance_across_A": "The shortest distance between an atom of the substrate and one of the film.", "interface_dipole_eV": "How far joining raises the film's levels against the substrate's, from where a common vacuum level puts them.", "standard_errors": "Rough allowances for tied endings, a field in a slab, charge in r²SCAN's bands or a semimetal's gap on the k-mesh. They aren't statistical, and leave out the method's own error."}, "search": ["the learned potential PET-MAD, with D3's dispersion, relaxed 30 placings of 3 pairs of endings, and has a work of separation of 0.98 J/m² for this one", "PtS₂ ends, before relaxing and in one cell of its face, in S, Pt at 1.2 Å, S at 2.5 Å", "SiC(0001)B is made neutral by a partly filled outer plane, and ends, before relaxing and in 4 cells of its face, in Si, C₄ at 1.9 Å, Si₄ at 2.5 Å"], "other_endings": ["in the same DFT with SiC ending in C₃, Si₄ at 0.6 Å, C₄ at 2.5 Å, which ranks 0.10 J/m² behind: valence offset −0.83 eV, conduction offset +0.88 eV, dipole +0.60 eV and work of separation 0.84 J/m², with a bare ionisation energy of 7.41 eV for SiC and C–S nearest across (its joined cell's furthest atom, of Si, moved 0.15 Å; less sure, for a field in a slab, next to no gap in the joined cell and states deep in a bare slab's gap)", "in the same DFT with SiC ending in another arrangement of the same planes, which ranks 0.16 J/m² behind: valence offset −2.19 eV, conduction offset −0.47 eV, dipole −2.29 eV and work of separation 0.57 J/m², with a bare ionisation energy of 5.88 eV for SiC and C–S nearest across (its joined cell's furthest atom, of Pt, moved 0.62 Å; less sure, for a field in a slab, next to no gap in the joined cell, states deep in a bare slab's gap, a rearranged bare slab and the start of a reaction or of mixing)"], "bonding": "shortest distance across 2.21 Å (Si–S, the film's atom first); contacts within 1.17 times their covalent radii and 0.7 Å of both atoms' shortest: Si–S 3.0 per nm² at 2.21 Å", "structure": {"cell_A": [[0.0, 6.159, 0.0], [-5.334, -3.08, 0.0], [0.0, 0.0, 60.48]], "symbols": "S Pt S S Pt S S Pt S S Pt S S Pt S S Pt S S Pt S S Pt S S Pt S S Pt S S Pt S S Pt S S Pt S S Pt S S Pt S Si Si Si C C C C Si Si Si Si C C C C Si Si Si Si C C C C Si Si Si Si C C C C Si Si Si Si C C C C Si Si Si Si C C C C Si Si Si Si C C C C Si Si Si Si C C C C Si Si Si Si C C C C Si", "substrate_atoms": 45, "positions_from_the_learned_potential_A": [[-1.78, 1.02, 6.97], [-3.56, -0.01, 8.2], [-3.56, 2.05, 9.42], [-1.78, 1.03, 12.05], [-3.56, -0.0, 13.28], [-3.56, 2.05, 14.5], [-1.78, 1.03, 17.14], [-3.56, -0.0, 18.37], [-3.56, 2.05, 19.59], [-1.78, 1.03, 22.24], [-3.56, -0.0, 23.46], [-3.56, 2.05, 24.69], [-3.52, -0.02, 27.54], [-5.31, -1.06, 28.78], [-5.32, 1.02, 29.91], [-3.56, 4.1, 6.97], [-0.0, 6.15, 8.2], [-0.0, 2.05, 9.42], [-3.56, -2.05, 12.05], [0.0, 0.0, 13.28], [-0.0, 2.05, 14.5], [-3.56, -2.05, 17.14], [0.0, 0.0, 18.37], [-0.0, 2.05, 19.59], [-3.56, -2.05, 22.24], [0.0, 0.0, 23.46], [-0.0, 2.05, 24.69], [-5.31, 3.09, 27.53], [-1.78, -1.02, 28.78], [-1.76, 1.02, 30.01], [-0.0, 4.1, 6.97], [-1.78, 3.07, 8.2], [-1.78, 5.13, 9.42], [-0.0, 4.11, 12.05], [-1.78, 3.08, 13.28], [-1.78, 5.13, 14.5], [-0.0, 4.11, 17.14], [-1.78, 3.08, 18.37], [-1.78, 5.13, 19.59], [-0.0, 4.11, 22.24], [-1.78, 3.08, 23.46], [-1.78, 5.13, 24.69], [-1.78, 3.07, 27.54], [-3.52, 2.06, 28.78], [-3.54, 4.1, 30.02], [-0.02, 1.0, 53.51], [-2.62, -0.5, 53.51], [-2.62, 2.5, 53.51], [-0.88, 2.51, 53.23], [-0.88, 5.65, 53.23], [-3.53, 4.08, 53.27], [-3.5, 1.0, 53.22], [-0.86, 2.55, 51.34], [-0.86, 5.62, 51.35], [-3.53, 4.08, 51.25], [-3.54, 1.0, 51.34], [-4.42, -0.53, 50.71], [-4.42, 2.54, 50.71], [-1.75, 4.08, 50.71], [-1.75, 1.01, 50.69], [-4.42, -0.53, 48.81], [-4.42, 2.55, 48.81], [-1.75, 4.09, 48.81], [-1.75, 1.01, 48.81], [-0.86, 2.54, 48.18], [-0.86, 5.62, 48.18], [-3.53, 4.08, 48.18], [-3.53, 1.01, 48.18], [-0.87, 2.55, 46.29], [-0.87, 5.63, 46.29], [-3.53, 4.09, 46.29], [-3.53, 1.01, 46.29], [-5.31, 1.01, 45.67], [-5.31, -2.07, 45.67], [-2.64, -0.53, 45.67], [-2.64, 2.55, 45.67], [-5.31, 1.01, 43.78], [-5.31, -2.07, 43.78], [-2.65, -0.53, 43.78], [-2.65, 2.55, 43.78], [-4.42, -0.53, 43.16], [-4.42, 2.55, 43.16], [-1.76, 4.09, 43.16], [-1.76, 1.01, 43.16], [-4.42, -0.53, 41.26], [-4.42, 2.54, 41.26], [-1.76, 4.08, 41.26], [-1.76, 1.0, 41.26], [-5.31, 1.01, 40.63], [-5.31, -2.07, 40.63], [-2.65, -0.53, 40.63], [-2.65, 2.54, 40.63], [-5.31, 1.01, 38.75], [-5.31, -2.07, 38.75], [-2.64, -0.53, 38.75], [-2.64, 2.54, 38.75], [-0.87, 2.54, 38.12], [-0.87, 5.62, 38.12], [-3.53, 4.08, 38.12], [-3.53, 1.01, 38.12], [-0.87, 2.53, 36.21], [-0.87, 5.64, 36.21], [-3.53, 4.08, 36.25], [-3.52, 1.01, 36.21], [-4.42, -0.53, 35.67], [-4.42, 2.54, 35.67], [-1.75, 4.08, 35.67], [-1.76, 1.0, 35.48], [-4.39, -0.6, 33.79], [-4.39, 2.61, 33.79], [-1.83, 4.08, 33.79], [-1.76, 1.01, 33.4], [-0.8, 2.65, 33.06], [-0.8, 5.52, 33.06], [-3.53, 4.08, 33.27], [-3.66, 1.0, 33.06], [-5.31, 1.01, 32.11]], "relaxed_positions_A": [[-1.78, 1.02, 6.97], [-3.56, -0.01, 8.2], [-3.56, 2.05, 9.42], [-1.78, 1.03, 12.05], [-3.56, 0.0, 13.28], [-3.56, 2.05, 14.5], [-1.78, 1.03, 17.14], [-3.56, 0.0, 18.37], [-3.56, 2.05, 19.59], [-1.78, 1.03, 22.24], [-3.56, 0.0, 23.46], [-3.56, 2.05, 24.69], [-3.53, -0.03, 27.58], [-5.32, -1.06, 28.82], [-5.32, 1.02, 29.97], [-3.56, 4.1, 6.97], [-0.0, 6.15, 8.2], [-0.0, 2.05, 9.42], [-3.56, -2.05, 12.05], [0.0, 0.0, 13.28], [0.0, 2.05, 14.5], [-3.56, -2.05, 17.14], [0.0, 0.0, 18.37], [0.0, 2.05, 19.59], [-3.56, -2.05, 22.24], [0.0, 0.0, 23.46], [0.0, 2.05, 24.69], [-5.3, 3.09, 27.58], [-1.78, -1.02, 28.82], [-1.76, 1.02, 30.05], [-0.0, 4.1, 6.97], [-1.78, 3.07, 8.2], [-1.78, 5.13, 9.42], [0.0, 4.11, 12.05], [-1.78, 3.08, 13.28], [-1.78, 5.13, 14.5], [0.0, 4.11, 17.14], [-1.78, 3.08, 18.37], [-1.78, 5.13, 19.59], [0.0, 4.11, 22.24], [-1.78, 3.08, 23.46], [-1.78, 5.13, 24.69], [-1.79, 3.08, 27.58], [-3.52, 2.05, 28.82], [-3.54, 4.1, 30.1], [-0.02, 1.0, 53.55], [-2.62, -0.5, 53.55], [-2.62, 2.5, 53.55], [-0.88, 2.51, 53.27], [-0.88, 5.65, 53.27], [-3.53, 4.08, 53.31], [-3.5, 1.0, 53.27], [-0.86, 2.55, 51.39], [-0.86, 5.62, 51.39], [-3.53, 4.09, 51.3], [-3.54, 1.01, 51.38], [-4.42, -0.53, 50.75], [-4.42, 2.54, 50.75], [-1.75, 4.09, 50.75], [-1.75, 1.01, 50.73], [-4.42, -0.53, 48.85], [-4.42, 2.55, 48.85], [-1.75, 4.09, 48.85], [-1.75, 1.01, 48.85], [-0.86, 2.55, 48.22], [-0.86, 5.63, 48.22], [-3.53, 4.09, 48.22], [-3.53, 1.01, 48.22], [-0.87, 2.55, 46.33], [-0.87, 5.63, 46.33], [-3.53, 4.09, 46.33], [-3.53, 1.01, 46.33], [-5.31, 1.01, 45.71], [-5.31, -2.07, 45.71], [-2.64, -0.53, 45.71], [-2.64, 2.55, 45.71], [-5.31, 1.01, 43.82], [-5.31, -2.07, 43.82], [-2.65, -0.53, 43.82], [-2.65, 2.55, 43.82], [-4.42, -0.53, 43.2], [-4.42, 2.55, 43.2], [-1.76, 4.09, 43.2], [-1.76, 1.01, 43.2], [-4.42, -0.53, 41.3], [-4.42, 2.55, 41.3], [-1.76, 4.09, 41.3], [-1.76, 1.01, 41.3], [-5.31, 1.01, 40.67], [-5.31, -2.07, 40.67], [-2.65, -0.53, 40.67], [-2.65, 2.55, 40.67], [-5.31, 1.01, 38.79], [-5.31, -2.07, 38.79], [-2.64, -0.53, 38.79], [-2.64, 2.55, 38.79], [-0.87, 2.55, 38.16], [-0.87, 5.63, 38.16], [-3.53, 4.09, 38.16], [-3.53, 1.01, 38.16], [-0.87, 2.54, 36.26], [-0.87, 5.64, 36.26], [-3.53, 4.09, 36.3], [-3.52, 1.01, 36.26], [-4.42, -0.53, 35.7], [-4.42, 2.55, 35.7], [-1.76, 4.09, 35.7], [-1.76, 1.01, 35.52], [-4.38, -0.6, 33.83], [-4.38, 2.61, 33.83], [-1.83, 4.09, 33.83], [-1.76, 1.01, 33.47], [-0.81, 2.65, 33.09], [-0.81, 5.53, 33.1], [-3.53, 4.09, 33.25], [-3.65, 1.01, 33.09], [-5.31, 1.01, 32.19]], "largest_force_eV_per_A": 0.028}, "notes_on_the_results": {"warnings": ["The slab of SiC carries a field, by which its levels are put 0.82 eV higher at the interface than in its middle. The values are less sure for that.", "Alone, the slab of SiC has states deep in its gap, as a face that isn't fully reconstructed does. Its bare levels, the dipole and the work may therefore be far from a real surface's, and so may the line-up where the crystals hardly bond.", "The joined cell has next to no gap in r²SCAN, so the offsets depend on how the states there are filled.", "The joined cell has rearranged, moving an atom of S in PtS₂ by 2.1 Å and an atom of Si in SiC by 2.0 Å, and another search could end elsewhere.", "Alone, the slab of SiC has rearranged, moving an atom of Si by 2.0 Å, much as in the joined cell. Its bare levels are that slab's, and the work is measured against it."]}, "run_times": ["structure search with the learned potential PET-MAD and D3 (117 atoms): 451 s on 16 vCPUs (AMD EPYC).", "r²SCAN+rVV10 potentials and edges of a bulk crystal in our DFT code, 2 runs (3 to 12 atoms): 4 to 10 s each on 16 vCPUs (AMD EPYC).", "HSE06 band edges of a bulk crystal in our DFT code, 2 runs (3 to 12 atoms): 6 to 13 s each on 16 vCPUs (Intel Xeon).", "r²SCAN+rVV10 relaxation of a slab in our DFT code, 7 runs (45 to 117 atoms): 31 to 987 s each on 16 vCPUs (AMD EPYC, Intel Xeon).", "r²SCAN+rVV10 single point of a slab in our DFT code, 7 runs (45 to 117 atoms): 23 to 243 s each on 16 vCPUs (Intel Xeon)."]}